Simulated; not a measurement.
{"formula": "Na5SbO5", "space_group": "C2/c", "property": "effective masses", "method": {"name": "r²SCAN without spin–orbit coupling or phonons, as the bare bands' conductivity masses, averaged over each edge's carriers at 300 K", "program": "The DFT code and BoltzTraP2 26.3.1", "known_error": "We have no test on bands as narrow as its holes', whose masses depend strongly on the functional, and whose real carriers often hop as small polarons, while in our tests the electrons' masses of 12 semiconductors were 8% off HSE06's."}, "notes": ["A carrier's mass is the harmonic mean over directions.", "The distance to the next band is the least at one k-point, among the states within 0.1 eV of the edge.", "Values are capped at 50 mₑ. A heavier mass is only rough, and the interpolation's noise can make it far too light.", "The remaining notes are on the crystal's structure and ground state.", "The gap in r²SCAN is typically 20 to 30% too narrow, by our tests."], "structure": {"cell": {"a": 6.317, "b": 9.993, "c": 10.154, "beta": 107.46}, "sites": [["Na", "4e", 0, 0.169, 0.25], ["Na", "8f", 0.1633, 0.3511, 0.0779], ["Na", "8f", 0.1706, 0.1173, 0.5515], ["Sb", "4e", 0, 0.5944, 0.25], ["O", "4e", 0, 0.4019, 0.25], ["O", "8f", 0.1371, 0.3402, 0.6138], ["O", "8f", 0.204, 0.111, 0.1057]], "relaxed_in": "r²SCAN", "starting_structure": "a guess, made by putting other elements into another crystal's structure, and relaxing or resizing it with learned potentials"}, "values": {"electron_mass_mₑ": 0.44, "electron_masses_by_direction_mₑ": {"at 6° from a": 0.42, "at 6° from the normal to the ab plane": 0.43, "along b": 0.47}, "electron_density_of_states_mass_mₑ": 0.43, "effective_density_of_conduction_states_at_300_K_per_cm3": 7.2e+18, "conduction_bottom_at": "Γ", "distance_to_the_next_conduction_band_eV": 1.35, "hole_mass_mₑ": 12, "hole_masses_by_direction_mₑ": {"at 7° from the normal to the bc plane": 4.8, "at 7° from c": 31, "along b": "over 50"}, "hole_density_of_states_mass_mₑ": 14, "effective_density_of_valence_states_at_300_K_per_cm3": 1.3e+21, "valence_top_at": "Γ", "distance_to_the_next_valence_band_eV": 0.0}, "ground_state": {"method": "r²SCAN", "program": "dft", "energy_above_hull_meV_per_atom": 0, "magnetic_order": "none"}, "notes_on_the_results": {"notes": ["Holes, whose edge lies at Γ: 4.75 mₑ at 7° from the normal to the bc plane, 30.7 at 7° from c and 140 along b, with a harmonic mean of 12.0. Their density-of-states mass, with all bands and valleys, is 13.7 mₑ. At the edge's own wavevector, the next band lies 0.10 eV lower. Among the states within 0.1 eV of the edge, that vertical distance falls to zero."]}, "run_times": {"this_property": ["r²SCAN single point with band energies, 5 runs (22 atoms, 45 k-points): from 12 s (bands at 320 k-points) to 25 s (bands at 242 k-points) on 16 vCPUs, summing to 86 s.", "r²SCAN single point with band energies (22 atoms, 45 k-points, bands at 5 k-points): 20 s on 4 vCPUs (Intel Xeon).", "BoltzTraP2, band interpolation and Boltzmann transport (22 atoms, 6 bands, 423 irreducible k-points): 19 s on 4 vCPUs (Intel Xeon).", "Together these used 26 vCPU-minutes."]}}